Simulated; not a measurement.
{"formula": "Mn6Rh5Pt", "space_group": "Cmmm", "property": "orbital make-up of the electronic states", "method": {"name": "r²SCAN, with Löwdin's projections of the states", "program": "our DFT code", "known_error": "In our tests on 61 crystals, our DFT code and VASP agreed within 0.05 eV on a centre and 1 point on a share nine times in ten, but another choice of orbitals often changes a share by 10 to 60% of itself, and typically moves a centre by 0.1 eV, or by 0.3 for an early metal's d and 0.7 for a metal's p."}, "notes": ["Our DFT code projects the states on free atoms' orbitals, made orthogonal by Löwdin's method, and our own script averages over energy, so counts and shares are approximate.", "A shell's centre is the mean energy of the middle 80% of its filled states, over all its element's atoms, and its marks are the means around their 10% and 90% points. Its count includes its share of the bonds, so a formally empty shell has one too.", "Energies are from the Fermi level, and states are counted down to −12 eV. A shell may have gaps between its marks, so its centre is a mean and needn't be a level. Weight in a distant band can pull a mark far out, and the centre too.", "Densities of states are of both spins, and are converged to about 5%, except beside narrow peaks and in dips. Those at the Fermi level are averaged over about 0.1 eV, so beside a steep edge they take in its tail.", "The rest of the states lies in shells that aren't named, such as most elements' outer s, or in no orbital, as between the atoms. Most metals' empty p shells aren't projected on, so their neighbours' counts and shares take in part of that weight.", "These states are calculated without spin–orbit coupling, which would split Pt 5d.", "The remaining notes are on the crystal's structure and ground state.", "r²SCAN can give a metal moments that are too large, or that the real one lacks, and can choose the wrong order.", "r²SCAN's large moments on Mn made several metals' volumes over 5% too large in our tests."], "caution": "The crystal's structure or ground state is in some doubt; see the notes after the results.", "structure": {"cell": {"a": 4.263, "b": 12.86, "c": 6.202}, "sites": [["Mn", "4k", 0, 0, 0.2459], ["Mn", "8n", 0, 0.3325, 0.2481], ["Rh", "2b", 0.5, 0, 0], ["Rh", "4i", 0, 0.1678, 0], ["Rh", "4j", 0, 0.1676, 0.5], ["Pt", "2c", 0.5, 0, 0.5]], "relaxed_in": "r²SCAN", "starting_structure": "a guess, made by putting other elements into another crystal's structure, and relaxing or resizing it with learned potentials"}, "values": {"filled_shells": {"Mn 3d": {"electrons_per_atom": 5.5, "centre_eV": -2.78, "lower_mark_eV": -4.7, "upper_mark_eV": -0.9}, "Rh 4d": {"electrons_per_atom": 8.5, "centre_eV": -2.56, "lower_mark_eV": -4.6, "upper_mark_eV": -0.8}, "Pt 5d": {"electrons_per_atom": 9.1, "centre_eV": -3.76, "lower_mark_eV": -5.3, "upper_mark_eV": -1.5}}, "states_at_the_fermi_level_per_eV_per_atom": 0.49, "mean_states_per_eV_per_atom_in_ranges_from_the_fermi_level": {"−1.5 to 0 eV": 1.11, "−0.3 to 0 eV": 0.57, "0 to 0.3 eV": 0.49, "0 to 1.5 eV": 0.41}, "shares_at_the_fermi_level_percent": {"Rh 4d": 53, "Mn 3d": 25, "Pt 5d": 4, "the rest": 18}, "states_at_the_fermi_level_per_eV_per_atom_of_its_element": {"Mn 3d": 0.25, "Rh 4d": 0.62, "Pt 5d": 0.25}}, "ground_state": {"method": "r²SCAN", "program": "our DFT code", "energy_above_hull_meV_per_atom": 9, "magnetic_order": "antiferromagnetic"}, "notes_on_the_results": {"notes": ["Within 1.5 eV of the Fermi level the density of states, per eV and atom and averaged over about 0.1 eV, is highest (2.02) at the lower end of that range. Within 1.5 eV of the Fermi level it is lowest (0.30) at +0.80 eV.", "The remaining notes are on the crystal's structure and ground state.", "Against the structure on which the magnetic orders were first compared, the lowest one's relaxation strains the crystal by up to 2.0%."]}, "run_times": {"this_property": ["Our DFT code, r²SCAN single point with density of states (24 atoms, 144 k-points, 880-point k-mesh for the density of states, spin-polarised): 4.8 min on 16 vCPUs (Intel Xeon)."]}}